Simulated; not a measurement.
{"series": "Ru at the Σ5 (310)[001] symmetric tilt boundary of bcc metals", "what_changes": "the host", "about": "These values are gathered from the members' own records, and the series may have further members that aren't given here. A pair of members is compared in the methods that have both. The methods disagree on it if two put it in opposite orders, each by more than any stated margin, and it's otherwise too close to tell if one is within that margin. Signs are counted likewise. A percentage is null where the mean size is within the margin. Agreement between methods doesn't show that they're right.", "quantities": [{"quantity": "segregation energy, in eV: the guest's lowest form at the boundary less its lowest in the bulk, so negative where it's bound", "methods_and_checks": ["r²SCAN relaxations, from a learned potential's search, with the other methods as single points on those structures, scaled to their own lattices. They're at 0 K, with one guest in a small periodic cell. In our tests on 14 cases in metals, twice the area moved the lowest segregation energy by 0.04 eV on average (6% of the mean size, and at most 0.20 eV), and the change in the work of separation by 0.05 eV on average (5% of the mean size, and at most 0.39 eV). Harder searches on other potentials found a form over 0.05 eV lower, in the bulk or at the boundary, in none of 40 random cases, and on the faces in 1 of 40. This sort missed its lab check, of segregation energies in metals. Differences between guests' enthalpies in one metal were off by 0.43 eV, or 139% of their measured size. The median of three of our higher-energy boundaries stood for a polycrystal. Ours is the lowest site's energy at 0 K, while a measurement is made hot, and averages over many sites."], "members": [{"member": "Mo", "r²SCAN": -0.68, "PBEsol": -0.66, "RPBE": -0.65}, {"member": "W", "r²SCAN": -1.04, "PBEsol": -0.99, "RPBE": -0.96}], "agreement": {"margin": 0.05, "all methods": {"on_each_member's_sign": {"agree": 2, "disagree": 0}, "on_each_pair's_order": {"agree": 1, "disagree": 0}}, "PBEsol against r²SCAN": {"on_each_member's_sign": {"agree": 2, "disagree": 0}, "on_each_pair's_order": {"agree": 1, "disagree": 0}, "mean_difference": 0.035, "mean_absolute_difference_as_percent_of_the_mean_size": 4.1, "mean_absolute_difference_in_changes_between_members_as_percent_of_their_mean_size": 8.3}, "RPBE against r²SCAN": {"on_each_member's_sign": {"agree": 2, "disagree": 0}, "on_each_pair's_order": {"agree": 1, "disagree": 0}, "mean_difference": 0.055, "mean_absolute_difference_as_percent_of_the_mean_size": 6.4, "mean_absolute_difference_in_changes_between_members_as_percent_of_their_mean_size": 13.9}}}, {"quantity": "change in the ideal work of separation, in eV for each guest, when the boundary is parted into two free faces, with the guest in its lowest form on or just under either face", "methods_and_checks": ["r²SCAN relaxations, from a learned potential's search, with the other methods as single points on those structures, scaled to their own lattices. They're at 0 K, with one guest in a small periodic cell. In our tests on 14 cases in metals, twice the area moved the lowest segregation energy by 0.04 eV on average (6% of the mean size, and at most 0.20 eV), and the change in the work of separation by 0.05 eV on average (5% of the mean size, and at most 0.39 eV). Harder searches on other potentials found a form over 0.05 eV lower, in the bulk or at the boundary, in none of 40 random cases, and on the faces in 1 of 40. This sort passed its lab check, of the sign of a guest's effect on cohesion in metals. Most of those measurements are loose, and the size of the change is unchecked."], "members": [{"member": "Mo", "r²SCAN": -0.24, "PBEsol": -0.14, "RPBE": -0.28}, {"member": "W", "r²SCAN": -0.7, "PBEsol": -0.56, "RPBE": -0.71}], "agreement": {"margin": 0.05, "all methods": {"on_each_member's_sign": {"agree": 2, "disagree": 0}, "on_each_pair's_order": {"agree": 1, "disagree": 0}}, "PBEsol against r²SCAN": {"on_each_member's_sign": {"agree": 2, "disagree": 0}, "on_each_pair's_order": {"agree": 1, "disagree": 0}, "mean_difference": 0.12, "mean_absolute_difference_as_percent_of_the_mean_size": 25.5, "mean_absolute_difference_in_changes_between_members_as_percent_of_their_mean_size": 8.7}, "RPBE against r²SCAN": {"on_each_member's_sign": {"agree": 2, "disagree": 0}, "on_each_pair's_order": {"agree": 1, "disagree": 0}, "mean_difference": -0.025, "mean_absolute_difference_as_percent_of_the_mean_size": 5.3, "mean_absolute_difference_in_changes_between_members_as_percent_of_their_mean_size": 6.5}}}]}